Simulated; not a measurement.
{"material": "amorphous Si₅₆Al₃₂Sr₁₂ oxide", "family": "silicate, aluminate and oxynitride glasses", "design": {"Al": 32, "Mg": 0, "Sr": 12, "La": 0, "Y": 0, "Sc": 0, "Ta": 0, "Ti": 0, "nitrogen": 0}, "nominal_atomic_percent": {"Si": 20.59, "Al": 11.77, "Sr": 4.41, "O": 63.23}, "method": "One small cell of this glass, which a learned potential quenched from the melt. r²SCAN in the DFT code relaxed the atoms without spin, in a cell whose volume the potential had set, and HSE06 was run on the result. A gap lies between a cell's highest filled and lowest empty levels at Γ, so tail and defect states count. The formation energy is from the elements' crystals and O₂ and N₂ molecules, with no correction. The quench is many orders of magnitude faster than any real melt's, and the glass has no hydrogen or pores, so a deposited film may be denser or lighter. This composition may crystallise or unmix when it is really melted.", "check_against_measurements": "None of these values has been checked against measurements.", "atoms_in_the_cell": {"Al": 10, "O": 50, "Si": 16, "Sr": 3}, "shows_crystalline_order": false, "formation_energy_ev_per_atom": -3.041, "r2scan_gap_ev": 4.623, "hse06_gap_ev": 5.706, "relaxation": {"converged": true, "steps": 17, "energy_change_ev": -0.249, "largest_force_left_ev_per_angstrom": 0.024}, "structure_from_the_learned_potential": {"cubic_cell_side_angstrom": 10.381, "positions_angstrom": {"Al": [[0.531, 3.94, 5.003], [5.313, 5.851, 4.569], [4.9, 5.871, 8.056], [5.581, 2.851, 9.789], [0.369, 6.12, 9.498], [2.41, 2.496, 7.148], [5.401, 3.576, 6.806], [9.424, 6.503, 6.421], [8.71, 9.562, 6.703], [0.275, 6.415, 3.293]], "O": [[3.184, 4.183, 1.824], [4.255, 7.287, 4.36], [2.592, 9.185, 5.579], [1.137, 2.772, 1.049], [5.434, 10.376, 3.906], [0.86, 9.353, 1.555], [8.354, 0.249, 8.083], [8.403, 5.124, 6.659], [5.092, 4.455, 3.529], [7.285, 8.504, 9.662], [7.515, 8.905, 3.244], [5.379, 6.682, 9.791], [1.711, 4.062, 6.422], [1.699, 2.401, 8.727], [8.858, 7.964, 7.619], [5.581, 7.545, 7.527], [4.887, 9.451, 9.083], [5.465, 4.144, 8.532], [10.052, 9.193, 9.7], [0.763, 10.275, 3.988], [0.511, 6.173, 7.63], [8.935, 2.825, 7.79], [6.81, 6.44, 3.834], [7.786, 1.131, 3.298], [0.022, 9.71, 6.376], [6.879, 2.94, 6.174], [5.627, 3.695, 0.996], [9.443, 3.087, 5.269], [7.113, 2.064, 9.58], [1.249, 3.256, 3.558], [8.818, 7.692, 5.226], [9.126, 6.703, 9.911], [2.279, 6.559, 5.826], [1.649, 7.787, 3.588], [1.838, 1.27, 6.061], [0.878, 5.354, 2.08], [9.107, 6.941, 2.712], [4.129, 2.387, 6.811], [5.111, 5.233, 6.234], [1.447, 7.372, 10.111], [2.477, 9.901, 10.025], [4.316, 2.003, 2.663], [3.124, 5.646, 8.133], [3.067, 9.991, 2.991], [0.096, 5.663, 4.879], [7.362, 10.046, 5.622], [4.329, 1.579, 9.692], [4.762, 10.195, 1.191], [0.343, 4.439, 9.722], [9.72, 1.849, 9.952]], "Si": [[7.111, 10.29, 4.01], [5.81, 8.077, 9.049], [1.613, 9.359, 2.955], [1.635, 3.937, 2.12], [4.618, 3.577, 2.286], [1.172, 8.928, 10.346], [8.839, 8.166, 9.247], [1.267, 10.257, 5.597], [0.647, 2.881, 9.824], [2.822, 7.699, 4.88], [8.376, 3.518, 6.426], [4.053, 0.059, 10.108], [4.446, 0.407, 2.668], [1.962, 5.6, 7.06], [8.032, 7.484, 3.828], [8.473, 1.668, 8.833]], "Sr": [[9.829, 1.446, 2.385], [7.114, 5.919, 1.041], [5.007, 0.027, 6.536]]}}, "structure_relaxed_by_dft": {"cubic_cell_side_angstrom": 10.381, "positions_angstrom": {"Al": [[0.544, 3.972, 5.015], [5.316, 5.9, 4.519], [4.893, 5.89, 8.102], [5.559, 2.855, 9.72], [0.376, 6.089, 9.513], [2.395, 2.478, 7.166], [5.372, 3.663, 6.763], [9.423, 6.472, 6.44], [8.737, 9.398, 6.594], [0.329, 6.424, 3.285]], "O": [[3.169, 4.071, 1.696], [4.251, 7.317, 4.303], [2.557, 9.179, 5.568], [0.995, 2.758, 1.078], [5.393, 10.291, 3.899], [0.838, 9.281, 1.567], [8.27, 0.162, 7.968], [8.412, 5.068, 6.603], [5.101, 4.572, 3.368], [7.297, 8.469, 9.731], [7.53, 8.896, 3.229], [5.342, 6.678, 9.902], [1.681, 4.068, 6.447], [1.679, 2.364, 8.754], [8.821, 7.892, 7.652], [5.669, 7.484, 7.625], [4.914, 9.409, 9.164], [5.476, 4.188, 8.502], [10.056, 9.166, 9.684], [0.692, 10.247, 4.023], [0.517, 6.18, 7.629], [9.018, 2.689, 7.586], [6.873, 6.437, 3.874], [7.63, 1.153, 3.241], [0.058, 9.682, 6.45], [6.84, 2.917, 6.177], [5.653, 3.63, 0.942], [9.399, 3.116, 5.085], [7.003, 1.997, 9.216], [1.294, 3.317, 3.572], [8.82, 7.75, 5.284], [9.139, 6.681, 9.94], [2.34, 6.55, 5.821], [1.664, 7.798, 3.587], [1.755, 1.313, 6.039], [0.906, 5.36, 2.056], [9.151, 6.965, 2.763], [4.121, 2.458, 6.855], [5.098, 5.284, 6.177], [1.462, 7.345, 10.112], [2.467, 9.877, 10.049], [4.382, 2.025, 2.713], [3.12, 5.637, 8.147], [2.984, 10.101, 2.982], [0.096, 5.688, 4.879], [7.432, 10.068, 5.551], [4.345, 1.528, 9.639], [4.734, 10.221, 1.224], [0.29, 4.399, 9.678], [9.634, 1.835, 9.855]], "Si": [[7.049, 10.274, 3.967], [5.816, 8.029, 9.135], [1.575, 9.378, 2.97], [1.624, 3.918, 2.086], [4.623, 3.565, 2.221], [1.161, 8.896, 10.361], [8.835, 8.131, 9.272], [1.269, 10.247, 5.629], [0.583, 2.837, 9.823], [2.844, 7.724, 4.89], [8.368, 3.478, 6.323], [4.041, 0.027, 10.139], [4.428, 0.416, 2.71], [1.968, 5.61, 7.065], [8.071, 7.512, 3.855], [8.486, 1.612, 8.678]], "Sr": [[9.759, 1.686, 2.828], [7.033, 5.953, 1.158], [5.755, 0.534, 7.14]]}}, "run_times": ["a learned potential's quench at 7 K/ps in LAMMPS, 4 melts to a run, 4 runs (397 to 400 atoms): 3,598 to 3,766 s each on 4 vCPUs (AMD EPYC).", "a learned potential's quench of 6 small cells in LAMMPS (82 atoms): 217 s on 4 vCPUs (AMD EPYC).", "r²SCAN relaxation, 6 runs (79 to 84 atoms): 19 to 105 s each on 16 vCPUs (AMD EPYC).", "r²SCAN single point, 6 runs (79 to 84 atoms): 8 to 12 s each on 16 vCPUs (AMD EPYC).", "HSE06 single point, 6 runs (79 to 84 atoms): 17 to 25 s each on 16 vCPUs (AMD EPYC)."]}